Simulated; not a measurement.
{"formula": "AcBS3", "space_group": "Pna2_1", "property": "effective masses", "method": {"name": "r²SCAN without spin–orbit coupling or phonons, as the bare bands' conductivity masses, averaged over each edge's carriers at 300 K", "program": "The DFT code and BoltzTraP2 26.3.1"}, "notes": ["A carrier's mass is the harmonic mean over directions.", "The distance to the next band is the least at one k-point, among the states within 0.1 eV of the edge.", "Spin–orbit coupling on its heavy atoms can change the masses markedly.", "Spin–orbit coupling splits a degenerate valence top, and can make the holes' density-of-states mass lighter.", "Coordinates of k are in the reciprocal axes of the conventional cell.", "The remaining notes are on the crystal's structure and ground state.", "The gap in r²SCAN is typically 20 to 30% too narrow, by our tests."], "caution": "Some of these results are doubtful; see the notes after them.", "structure": {"cell": {"a": 7.966, "b": 6.203, "c": 9.286}, "sites": [["Ac", "4a", 0.1115, 0.0692, 0], ["B", "4a", 0.149, 0.5878, 0.1726], ["S", "4a", 0.0103, 0.5812, 0.0186], ["S", "4a", 0.1718, 0.8249, 0.2876], ["S", "4a", 0.2064, 0.864, 0.7056]], "relaxed_in": "r²SCAN", "starting_structure": "a guess, made by putting other elements into another crystal's structure, and relaxing or resizing it with learned potentials"}, "values": {"electron_mass_mₑ": 2.3, "electron_masses_by_direction_mₑ": {"along c": 1.7, "along a": 2.0, "along b": 3.9}, "electron_density_of_states_mass_mₑ": 6.4, "effective_density_of_conduction_states_at_300_K_per_cm3": 4.1e+20, "conduction_bottom_at": "near k = (0.33, 0.2, 0)", "distance_to_the_next_conduction_band_eV": 0.0, "hole_mass_mₑ": 3.8, "hole_masses_by_direction_mₑ": {"along c": 2.2, "along b": 6.1, "along a": 6.1}, "hole_density_of_states_mass_mₑ": 8.0, "effective_density_of_valence_states_at_300_K_per_cm3": 5.6e+20, "valence_top_at": "zone-boundary point k = (0, 0.5, 0.5)", "distance_to_the_next_valence_band_eV": 0.0}, "ground_state": {"method": "r²SCAN", "program": "dft", "energy_above_hull_meV_per_atom": 0, "magnetic_order": "none"}, "notes_on_the_results": {"notes": ["Two bands meet at the valence top, to within 5 meV."], "on_the_method": {"known_error": "We have no test on bands as narrow as its holes', whose masses depend strongly on the functional, and whose real carriers often hop as small polarons, while in our tests the electrons' masses of 12 semiconductors were 8% off HSE06's."}}, "run_times": {"this_property": ["r²SCAN single point with band energies, 6 runs (20 atoms, 24 k-points): from 23 s (bands at 30 k-points) to 3.9 min (bands at 320 k-points) on 16 vCPUs (Intel Xeon), summing to 14 min.", "r²SCAN single point with band energies (20 atoms, 24 k-points, bands at 2 k-points): 37 s on 4 vCPUs (Intel Xeon).", "BoltzTraP2, band interpolation and Boltzmann transport (20 atoms, 10 bands, 677 irreducible k-points): 18 s on 4 vCPUs (AMD EPYC).", "Together these used 3.8 vCPU-hours."]}}